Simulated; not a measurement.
{"property": "energy of slip along a plane", "host": "IrAl", "host_structure": "B2", "slip": "slip by [0 0 1] on (1 1 0)", "condition": "−2% of biaxial strain", "series": ["The slip by [0 0 1] on (1 1 0) in B2 IrAl, by biaxial strain"], "definition": "It's the generalised stacking-fault energy: the excess over the perfect crystal, for each unit of area, as the crystal above a plane slips on that below. Its highest value is the unstable fault energy, and isn't a dislocation's Peierls barrier. On the straight path the atoms and the cell relax only along the normal. Its second half mirrors its first. On the free path they also relax sideways, at right angles to the vector. No atom relaxes along the vector, and the plane keeps its smallest cell, so a lower route may exist. The strain lies in the fault's plane, and the crystal is free along the normal.", "method": "r²SCAN, with plane waves and PAW, in a leaning periodic cell of 20 atoms with no vacuum, and one slip plane in its 21 Å. The learned potential PET-MAD mapped 121 shifts, up to 1.1 Å to either side of the straight path, in the unstrained neutral crystal. Its lowest route gave the free path's starts. The plane waves faded out smoothly about a cutoff of 570 eV, with Gaussian smearing of 0.2 eV, and energies are taken to zero width. It was relaxed on 11×8×2 (generalised) k-points, and its energy is on 19×14×2 (generalised). The DFT code's search for lower electronic states ran on each final structure, and included magnetic ones. PBEsol, RPBE and LDA repeated the highest points as single points on r²SCAN's structures, at 330, 330 and 330 eV. The structures were scaled by 0.999 for PBEsol, 1.013 for RPBE and 0.992 for LDA, which brings the pure host to that functional's own volume. There is no spin–orbit coupling, and no vibration or temperature. Neighbours are listed out to 3.16 Å, or to 1.22 times the nearest one's distance if that is more.", "known_errors": "The energy of slip hasn't been checked against measurements. Cells half as long again moved six curves' tops by 0.3% on average. A search on a wider grid, with about four times the points, found no lower unbroken path for any of 20 curves drawn at random. The effect of strain or of carriers hasn't been checked against measurements.", "doubts": ["Some of these results are doubtful; see the notes after them."], "geometry_r2SCAN": {"vector_in_the_printed_cells_ang": [-2.934, 0.0, 0.0], "its_length_ang": 2.934, "gap_between_the_atomic_planes_ang": 2.149}, "straight_path": {"highest_energy_mJ_per_m2": {"r2SCAN": 1916, "PBEsol": 1756, "RPBE": 1523, "LDA": 1744}, "agreement": "The methods agree on the sign. They span 393, or 23% of their mean size.", "its_share_of_the_vector": 0.5, "steepest_slope_r2SCAN_GPa": 22.07, "curve_r2SCAN": {"share_of_the_vector": [0.1, 0.2, 0.3, 0.4, 0.5], "energy_mJ_per_m2": [255, 838, 1463, 1836, 1916], "restoring_stress_GPa": [15.86, 21.64, 18.99, 5.62, 0.0], "expansion_along_the_normal_ang": [0.04, 0.14, 0.24, 0.53, 0.6], "shortest_distance_across_the_plane_ang": ["Ir–Al 2.49", "Al–Ir 2.46", "Ir–Al 2.48", "Al–Ir 2.59", "Al–Ir 2.60"]}, "at_the_highest_point_r2SCAN": {"on_the_coarser_mesh_mJ_per_m2": 1904, "nearest_inequivalent_atoms": [{"element": "Ir", "height_ang": -1.72, "neighbours_ang": "2 Al at 2.490, 4 Al at 2.575, 1 Al at 2.601, 2 Ir at 2.921, 2 Ir at 2.934", "bader_charge_e": -2.55}, {"element": "Al", "height_ang": -1.3, "neighbours_ang": "4 Ir at 2.575, 1 Ir at 2.601, 2 Ir at 2.877, 2 Al at 2.934", "bader_charge_e": 2.12}, {"element": "Al", "height_ang": 0.88, "neighbours_ang": "4 Ir at 2.575, 1 Ir at 2.601, 2 Ir at 2.877, 2 Al at 2.934", "bader_charge_e": 2.12}, {"element": "Ir", "height_ang": 1.3, "neighbours_ang": "2 Al at 2.490, 4 Al at 2.575, 1 Al at 2.601, 2 Ir at 2.921, 2 Ir at 2.934", "bader_charge_e": -2.55}, {"element": "Al", "height_ang": 3.31, "neighbours_ang": "2 Ir at 2.490, 4 Ir at 2.541, 2 Ir at 2.639, 2 Al at 2.934, 2 Al at 2.964", "bader_charge_e": 2.33}, {"element": "Ir", "height_ang": 3.36, "neighbours_ang": "6 Al at 2.540, 2 Al at 2.877, 2 Ir at 2.921, 2 Ir at 2.934, 2 Ir at 2.986", "bader_charge_e": -2.05}], "cell_ang": [[2.934, 0.0, 0.0], [0.0, 4.149, 0.0], [-1.467, 0.0, 22.089]], "atoms_ang": ["Ir 0.000 0.000 0.891", "Al 1.467 2.075 0.904", "Ir 0.000 2.075 3.030", "Al 1.467 0.000 3.049", "Ir 0.000 0.000 5.154", "Al 1.467 2.075 5.230", "Ir 0.000 2.075 7.302", "Al 1.467 0.000 7.347", "Ir 0.000 0.000 9.359", "Al 1.467 2.075 9.777", "Ir 1.467 2.075 12.378", "Al 0.000 0.000 11.960", "Ir 1.467 0.000 14.435", "Al 0.000 2.075 14.390", "Ir 1.467 2.075 16.583", "Al 0.000 0.000 16.507", "Ir 1.467 0.000 18.707", "Al 0.000 2.075 18.688", "Ir 1.467 2.075 20.846", "Al 0.000 0.000 20.833"]}}, "free_path": {"highest_energy_mJ_per_m2": {"r2SCAN": 778, "PBEsol": 705, "RPBE": 598, "LDA": 692}, "agreement": "The methods agree on the sign. They span 180, or 26% of their mean size.", "its_share_of_the_vector": 0.27, "curve_r2SCAN": {"share_of_the_vector": [0.1, 0.2, 0.27, 0.3, 0.4, 0.5, 0.6, 0.7, 0.8, 0.9], "energy_mJ_per_m2": [255, 699, 778, 763, 607, 511, 607, 763, 699, 255], "restoring_stress_GPa": [15.88, 8.18, -0.09, -2.92, -5.56, 0.0, 5.56, 2.92, -8.18, -15.88], "expansion_along_the_normal_ang": [0.04, 0.22, 0.25, 0.25, 0.22, 0.19, 0.22, 0.25, 0.22, 0.04], "move_to_the_side_ang": [0.0, 0.85, 1.07, 1.14, 1.31, 1.37, 1.31, 1.14, 0.85, 0.0], "shortest_distance_across_the_plane_ang": ["Ir–Al 2.49", "Al–Ir 2.57", "Ir–Al 2.59", "Al–Ir 2.60", "Al–Ir 2.59", "Al–Ir 2.58", "Al–Ir 2.59", "Al–Ir 2.60", "Al–Ir 2.57", "Ir–Al 2.49"]}, "at_the_highest_point_r2SCAN": {"on_the_coarser_mesh_mJ_per_m2": 798, "nearest_inequivalent_atoms": [{"element": "Ir", "height_ang": -1.32, "neighbours_ang": "2 Al at 2.534, 4 Al at 2.544, 1 Al at 2.594, 2 Ir at 2.915, 2 Ir at 2.934, 1 Ir at 3.057", "bader_charge_e": -2.44}, {"element": "Al", "height_ang": -1.19, "neighbours_ang": "4 Ir at 2.544, 1 Ir at 2.595, 1 Al at 2.697, 2 Ir at 2.709, 2 Al at 2.934, 1 Al at 2.951, 1 Al at 3.091", "bader_charge_e": 2.23}, {"element": "Al", "height_ang": 1.06, "neighbours_ang": "4 Ir at 2.544, 1 Ir at 2.594, 1 Al at 2.697, 2 Ir at 2.710, 2 Al at 2.934, 1 Al at 2.951, 1 Al at 3.091", "bader_charge_e": 2.23}, {"element": "Ir", "height_ang": 1.19, "neighbours_ang": "2 Al at 2.534, 4 Al at 2.544, 1 Al at 2.595, 2 Ir at 2.915, 2 Ir at 2.934, 1 Ir at 3.057", "bader_charge_e": -2.44}, {"element": "Al", "height_ang": 3.25, "neighbours_ang": "2 Ir at 2.534, 4 Ir at 2.542, 2 Ir at 2.655, 2 Al at 2.934, 1 Al at 2.951, 1 Al at 2.990, 1 Al at 3.014, 1 Al at 3.091", "bader_charge_e": 2.33}, {"element": "Ir", "height_ang": 3.33, "neighbours_ang": "4 Al at 2.542, 2 Al at 2.552, 2 Al at 2.710, 1 Ir at 2.913, 2 Ir at 2.934, 1 Ir at 2.964, 1 Ir at 2.986, 1 Ir at 3.057", "bader_charge_e": -2.26}], "cell_ang": [[2.934, 0.0, 0.0], [0.0, 4.149, 0.0], [-0.792, -1.069, 21.747]], "atoms_ang": ["Ir 0.000 0.005 0.983", "Al 1.467 2.080 0.990", "Ir 0.000 2.076 3.122", "Al 1.467 0.001 3.145", "Ir 0.000 -0.006 5.258", "Al 1.467 2.067 5.302", "Ir 0.000 2.052 7.390", "Al 1.467 -0.024 7.471", "Ir 0.000 -0.125 9.535", "Al 1.467 1.948 9.666", "Ir 2.142 1.144 12.039", "Al 0.675 3.220 11.908", "Ir 2.142 3.116 14.184", "Al 0.675 1.044 14.103", "Ir 2.142 1.025 16.316", "Al 0.675 3.101 16.272", "Ir 2.142 3.092 18.452", "Al 0.675 1.018 18.429", "Ir 2.142 1.014 20.591", "Al 0.675 3.089 20.584"]}}, "perfect_crystal_r2SCAN": {"space_group": "Pm-3m (221)", "unstrained_cell_to_which_the_indices_refer": {"a_ang": 2.994, "b_ang": 2.994, "c_ang": 2.994, "alpha": 90.0, "beta": 90.0, "gamma": 90.0}, "bulk_modulus_at_fixed_shape_and_sites_GPa": 250, "stress_xx_yy_zz_GPa_tension_positive": [-10.0, -11.1, 0.0], "atoms": [{"element": "Ir", "neighbours_ang": "4 Al at 2.541, 4 Al at 2.602, 2 Ir at 2.934, 4 Ir at 2.987", "bader_charge_e": -2.34}, {"element": "Al", "neighbours_ang": "4 Ir at 2.541, 4 Ir at 2.602, 2 Al at 2.934, 4 Al at 2.987", "bader_charge_e": 2.34}]}, "notes_on_the_results": {"doubts": ["The free path has a cusp or a jump between two of its points, so its true top may lie between them."]}, "run_times": ["r²SCAN relaxation of the perfect crystal, in the DFT code (2 atoms): 17 s on 8 vCPUs (AMD EPYC).", "a search of paths of slip on the learned potential PET-MAD (12 atoms): 19 s on 16 vCPUs (Intel Xeon).", "r²SCAN single points of the perfect crystal, in the DFT code (20 atoms): 157 s on 8 vCPUs (AMD EPYC).", "r²SCAN relaxations and single points along a slip, in the DFT code, 4 runs (20 atoms): 704 to 4,762 s each on 16 vCPUs (AMD EPYC, AMD EPYC 9755, Intel Xeon).", "PBEsol search for the perfect crystal's volume, in the DFT code (2 atoms): 5 s on 8 vCPUs (AMD EPYC).", "PBEsol single points on r²SCAN's structures, in the DFT code (20 atoms): 163 s on 16 vCPUs (AMD EPYC 9755).", "RPBE search for the perfect crystal's volume, in the DFT code (2 atoms): 6 s on 8 vCPUs (AMD EPYC).", "RPBE single points on r²SCAN's structures, in the DFT code (20 atoms): 101 s on 16 vCPUs (AMD EPYC).", "LDA search for the perfect crystal's volume, in the DFT code (2 atoms): 5 s on 8 vCPUs (AMD EPYC).", "LDA single points on r²SCAN's structures, in the DFT code (20 atoms): 147 s on 16 vCPUs (Intel Xeon)."]}